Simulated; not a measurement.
{"formula": "Mg4P6ON12", "space_group": "I-43m", "property": "orbital make-up of the electronic states", "method": {"name": "r²SCAN, with Löwdin's projections of the states", "program": "our DFT code", "known_error": "In our tests on 61 crystals, our DFT code and VASP agreed within 0.05 eV on a centre and 1 point on a share nine times in ten, but another choice of orbitals often changes a share by 10 to 60% of itself, and typically moves a centre by 0.1 eV, or by 0.3 for an early metal's d and 0.7 for a metal's p."}, "notes": ["Our DFT code projects the states on free atoms' orbitals, made orthogonal by Löwdin's method, and our own script averages over energy, so counts and shares are approximate.", "A shell's centre is the mean energy of the middle 80% of its filled states, over all its element's atoms, and its marks are the means around their 10% and 90% points. Its count includes its share of the bonds, so a formally empty shell has one too.", "What a shell has below the lowest energy that is counted, as in the 2s bands of N, O and F, is left out, so its count can be short.", "Energies are from the valence-band top, and states are counted down to −12 eV. A shell may have gaps between its marks, so its centre is a mean and needn't be a level. Weight in a distant band can pull a mark far out, and the centre too.", "The shares of the highest filled and the lowest empty state are means over any states that are degenerate with them. Those within 0.3 eV can differ, since a flatter band nearby can outweigh that state.", "The remaining notes are on the crystal's structure and ground state.", "The gap in r²SCAN is typically 20 to 30% too narrow, by our tests."], "caution": "Some of these results are doubtful; see the notes after them.", "values": {"filled_shells": {"P 3p": {"electrons_per_atom": 1.4, "centre_eV": -6.5, "lower_mark_eV": -9.5, "upper_mark_eV": -2.7}, "O 2p": {"electrons_per_atom": 5.5, "centre_eV": -2.59, "lower_mark_eV": -3.2, "upper_mark_eV": -1.9}, "N 2p": {"electrons_per_atom": 4.5, "centre_eV": -3.23, "lower_mark_eV": -8.1, "upper_mark_eV": -0.5}}, "shares_within_0.3_eV_of_the_valence_band_top_percent": {"N 2p": 95, "P 3p": 1, "the rest": 4}, "shares_within_0.3_eV_of_the_conduction_band_bottom_percent": {"N 2p": 6, "the rest": 93}, "shares_of_the_highest_filled_state_percent": {"N 2p": 97, "the rest": 3}, "shares_of_the_lowest_empty_state_percent": {"N 2p": 4, "the rest": 96}}, "structure": {"cell": {"a": 8.091}, "sites": [["Mg", "8c", 0.1487, 0.1487, 0.1487], ["P", "12d", 0.25, 0.5, 0], ["O", "2a", 0, 0, 0], ["N", "24g", 0.139, 0.139, 0.4056]], "relaxed_in": "r²SCAN", "starting_structure": "a guess, made by putting other elements into another crystal's structure, and relaxing or resizing it with learned potentials"}, "ground_state": {"method": "r²SCAN", "program": "our DFT code", "energy_above_hull_meV_per_atom": 0, "magnetic_order": "none"}, "notes_on_the_results": {"notes": ["The rest of the states lies in shells that aren't named, such as most elements' outer s, or in no orbital, as between the atoms. At the conduction-band bottom it is so large that the named shells are a poor description. Most metals' empty p shells aren't projected on, so their neighbours' counts and shares take in part of that weight."]}, "run_times": {"this_property": ["Our DFT code, r²SCAN single point with density of states (23 atoms, 5×5×5 k-mesh, 10×10×10 k-mesh for the density of states): 22 s on 16 vCPUs (AMD EPYC)."]}}